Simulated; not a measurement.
{"property": "how strain changes a point defect's energies", "host": "wurtzite GaN", "formula": "GaN", "defect": "Fe on a site of Ga paired with Si on a site of Ga", "symbol": "Fe_Ga–Si_Ga", "method": "Plane-wave PAW DFT, in a supercell of 300 sites with one k-point at Γ, Gaussian smearing of 0.01 eV and no symmetry, at 0 K and without vibrations, dispersion or spin–orbit coupling. Each charge starts from its own lowest site, structure and spin, which a search of many sites, rebonded shapes and random moves had found in r²SCAN and HSE06, without strain and with an older build. HSE06 relaxed the atoms to 0.005 eV/Å without strain, and to 0.01 at each strain of the series. DD-r²SCAN and r²SCAN each moved the atoms again, without strain. Each method has its own lattice and elastic constants, and its cutoff's middle is 510 eV in HSE06, 570 eV in DD-r²SCAN and 570 eV in r²SCAN. DD-r²SCAN is a dielectric-dependent global hybrid on r²SCAN, whose 18.4% of exact exchange is the inverse of r²SCAN's optical permittivity. G₀W₀ gives only the slope of the host's gap, on r²SCAN's orbitals and lattice and among 6×6×2 k-points, and warned that its gap or screening isn't converged. Each relaxed cell was searched for lower electronic states, with an open shell's net spin held. A strained one starts from the unstrained structure and magnetic order, so another form may come lower under strain. Dipoles come from the stress less the perfect supercell's, averaged over the defect's own symmetry. Charged formation energies have Kumagai and Oba's correction, with r²SCAN's static permittivity and its slope in the strain. Their dipoles take the band edge's own slope, in place of the program's estimated offset.", "known_error": "Against measurements, and as a share of their mean size, HSE06 missed the volumes of 12 dopants in Si, Ge, GaAs and diamond by 20% on average, the pressure shifts of 16 levels in Si, Ge, GaAs and InP by 19%, and the traceless dipoles of 6 defects in Si and diamond by 26%, with every clear sign right. Most of those levels' shifts are largely the band's own. No other host was checked, and so no oxide or nitride.", "definitions": "Strain and stress are positive in tension. The conventional cell's a lies along x and its b in the plane of x and y, and tensors are listed as xx, yy, zz, yz, xz and xy. The elastic dipole is minus the formation energy's slope in the strain, with the atoms' chemical potentials fixed. The relaxation volume is that energy's slope in the pressure, where 1 Å³ is 6.24 meV/GPa. It's the crystal's change of volume at a fixed number of sites. An atom's listed neighbours are only its nearest, and may leave out bonds that are over about a tenth longer. A charged defect's values depend on where its electrons go, and have the Fermi level tied to the valence band's top unless they name the conduction band. Where a strain splits either edge, dipoles and slopes take its mean, while the series takes the highest valence state and the lowest conduction one. Under biaxial strain the crystal is a film on the named plane with a free face, and under uniaxial stress a bar along the named direction with free sides, both by linear elasticity. Slopes are for the printed orientation under each equivalent plane or direction. The series takes at each sign the one that lowers the energy most, as if the defect could turn. Each charge is oriented and turned by itself, so the difference of two charges' printed slopes needn't be a level's. The values hold only for the printed form and its copies under the host's symmetry. Any form on an unlike site or along an unlike bond (basal instead of along c, or the reverse) wasn't strained, though it can lie close in energy and have slopes of the other sign.", "notes": [], "host_crystal": {"space_group": "P6_3mc", "a_b_c_Å": {"HSE06": [3.185, 3.185, 5.178], "DD-r²SCAN": [3.171, 3.171, 5.157], "r²SCAN": [3.184, 3.184, 5.184]}, "volume_per_atom_Å3": {"HSE06": 11.37, "DD-r²SCAN": 11.23, "r²SCAN": 11.38}, "bulk_modulus_GPa": {"HSE06": 199, "DD-r²SCAN": 209, "r²SCAN": 196}, "elastic_constants_in_HSE06_GPa": {"C11": 368, "C12": 134, "C13": 96, "C33": 402, "C44": 101, "C66": 117}, "band_gap_eV": {"HSE06": 3.22, "DD-r²SCAN": 3.81, "r²SCAN": 2.37}, "gap_under_pressure_meV_per_GPa": {"HSE06": 38.6, "DD-r²SCAN": 37.6, "r²SCAN": 35.7, "G₀W₀": 46.2}, "dipole_to_add_per_unit_charge_for_the_conduction_band_in_HSE06_eV": [5.9, 5.9, 11.2, 0.0, 0.0, 0.0]}, "states": [{"charge": 1, "net_spin_μB": 5, "structure_in_HSE06": {"point_group_within_0.04_Å": "1", "in_words": "One Fe has 4 N at 1.95 to 2.03 Å, and lies on a site of Ga, which in the perfect crystal has 4 neighbours at a mean 1.95 Å. One Si has 4 N at 1.77 to 1.79 Å, and lies on a site of Ga, which in the perfect crystal has 4 neighbours at a mean 1.95 Å. The largest moments, in μB, are 4.05 on Fe, 0.17 on N, 0.17 on N and 0.16 on N.", "nearest_atoms_Å": ["Fe 0.80 1.38 0.00", "Si -0.80 -1.38 0.00", "N -0.82 0.29 -0.59", "N 0.66 -2.21 -0.58", "N -2.25 -2.22 -0.58", "N -0.79 -1.37 1.79", "N 2.40 0.47 -0.64", "N 0.79 3.23 -0.63", "N 0.80 1.39 1.96"]}, "Bader_charges_and_volumes_in_HSE06": "Fe +1.61 e and 9.5 Å³; Si +3.12 e and 3.5 Å³; the perfect host's Ga +1.69 e and 9.1 Å³; the perfect host's N -1.69 e and 13.7 Å³", "elastic_dipole_eV": {"HSE06": [-4.2, -3.8, -7.8, 0.0, 0.1, 0.5], "DD-r²SCAN": [-3.9, -3.5, -7.7, 0.0, 0.1, 0.5], "r²SCAN": [-3.7, -3.3, -7.4, 0.0, 0.1, 0.5]}, "relaxation_volume_Å3": {"HSE06": -4.2, "DD-r²SCAN": -3.9, "r²SCAN": -3.9}, "relaxation_volume_with_the_Fermi_level_at_the_conduction_band_Å3": {"HSE06": 2.0, "DD-r²SCAN": 2.2, "r²SCAN": 1.8}, "slopes_of_the_formation_energy": {"meV_per_%_of_biaxial_strain": {"(0 0 1)": {"HSE06": 42, "DD-r²SCAN": 36, "r²SCAN": 35}}, "meV_per_%_of_strain_under_uniaxial_stress": {"[1 0 0]": {"HSE06": 17, "DD-r²SCAN": 15, "r²SCAN": 15}, "[1 1 0]": {"HSE06": 7, "DD-r²SCAN": 5, "r²SCAN": 4}, "[0 1 0]": {"HSE06": 19, "DD-r²SCAN": 17, "r²SCAN": 16}}}}, {"charge": 0, "net_spin_μB": 4, "structure_in_HSE06": {"point_group_within_0.04_Å": "1", "in_words": "One Fe has 4 N at 2.02 to 2.12 Å, and lies on a site of Ga, which in the perfect crystal has 4 neighbours at a mean 1.95 Å. One Si has 4 N at 1.74 to 1.79 Å, and lies on a site of Ga, which in the perfect crystal has 4 neighbours at a mean 1.95 Å. The largest moments, in μB, are 3.54 on Fe.", "nearest_atoms_Å": ["Fe 0.81 1.38 -0.01", "Si -0.81 -1.38 0.01", "N -0.87 0.24 -0.60", "N -0.80 -1.38 1.80", "N 0.66 -2.23 -0.57", "N -2.27 -2.25 -0.57", "N 2.46 0.42 -0.67", "N 0.80 3.30 -0.64", "N 0.79 1.39 2.05"]}, "Bader_charges_and_volumes_in_HSE06": "Fe +1.24 e and 10.9 Å³; Si +3.12 e and 3.5 Å³", "elastic_dipole_eV": {"HSE06": [-4.0, -2.1, -4.3, 0.5, -0.3, 0.8], "DD-r²SCAN": [-3.8, -1.7, -4.2, 0.5, -0.3, 0.8], "r²SCAN": [-4.1, -2.1, -4.0, 0.4, -0.5, 0.9]}, "relaxation_volume_Å3": {"HSE06": -2.8, "DD-r²SCAN": -2.5, "r²SCAN": -2.8}, "slopes_of_the_formation_energy": {"meV_per_%_of_biaxial_strain": {"(0 0 1)": {"HSE06": 41, "DD-r²SCAN": 36, "r²SCAN": 43}}, "meV_per_%_of_strain_under_uniaxial_stress": {"[1 0 0]": {"HSE06": 27, "DD-r²SCAN": 26, "r²SCAN": 28}, "[1 1 0]": {"HSE06": -2, "DD-r²SCAN": -5, "r²SCAN": -3}, "[0 1 0]": {"HSE06": 17, "DD-r²SCAN": 15, "r²SCAN": 19}}}}], "levels": [{"transition": "(+1/0)", "above_the_valence_band_eV": {"HSE06": 2.17, "DD-r²SCAN": 2.54, "r²SCAN": 1.93}, "growth_of_its_distance_from_the_valence_band_meV_per_GPa": {"HSE06": 9, "DD-r²SCAN": 8, "r²SCAN": 7}, "growth_of_its_distance_from_the_conduction_band_meV_per_GPa": {"HSE06": 30, "DD-r²SCAN": 29, "r²SCAN": 29}}], "agreement_of_the_methods": "Each of the defect's volumes and slopes has 3 methods. Of the 11 that aren't close to zero, they agree on every sign, and their range is a median 13% of the largest size. They agree on the order of the charges' volumes.", "series_in_HSE06": {"hydrostatic_pressure": {"volume_change_%": [-1.5, 0.0, 1.5], "pressure_GPa": [3.09, 0.0, -2.88], "band_gap_eV": [3.341, 3.225, 3.11], "charge_+1": {"change_in_formation_energy_meV": [-80, 0, 78], "the_same_at_the_conduction_band_meV": [36, 0, -37], "mean_distance_from_Fe_to_its_4_nearest_N_Å": [1.964, 1.974, 1.983], "mean_distance_from_Si_to_its_4_nearest_N_Å": [1.772, 1.779, 1.787]}, "charge_0": {"change_in_formation_energy_meV": [-54, 0, 50], "mean_distance_from_Fe_to_its_4_nearest_N_Å": [2.041, 2.054, 2.066], "mean_distance_from_Si_to_its_4_nearest_N_Å": [1.769, 1.777, 1.784]}, "(+1/0)_above_the_valence_band_eV": [2.192, 2.166, 2.138]}, "biaxial_strain_on_(0 0 1)": {"strain_%": [-2.0, -1.0, 0.0, 1.0, 2.0], "stress_GPa": [-9.77, -4.71, 0.0, 4.37, 8.4], "volume_change_per_unit_strain": 1.52, "band_gap_eV": [3.321, 3.282, 3.225, 3.094, 2.944], "rise_of_the_valence_top_beyond_its_mean_slope_meV": [15, 4, 0, 62, 137], "charge_+1": {"change_in_formation_energy_meV": [-86, -42, 0, 100, 205], "the_same_at_the_conduction_band_meV": [10, 15, 0, -31, -76], "mean_distance_from_Fe_to_its_4_nearest_N_Å": [1.952, 1.963, 1.974, 1.985, 1.996], "mean_distance_from_Si_to_its_4_nearest_N_Å": [1.765, 1.772, 1.779, 1.787, 1.794]}, "charge_0": {"change_in_formation_energy_meV": [-100, -45, 0, 36, 65], "mean_distance_from_Fe_to_its_4_nearest_N_Å": [2.026, 2.04, 2.054, 2.068, 2.083], "mean_distance_from_Si_to_its_4_nearest_N_Å": [1.762, 1.77, 1.777, 1.784, 1.791]}, "(+1/0)_above_the_valence_band_eV": [2.151, 2.163, 2.166, 2.102, 2.025]}, "uniaxial_stress_along_[1 0 0]_unless_another_is_named": {"strain_%": [-1.0, 0.0, 1.0], "stress_GPa": [-3.15, 0.0, 3.02], "volume_change_per_unit_strain": 0.52, "band_gap_eV": [3.206, 3.225, 3.166], "rise_of_the_valence_top_beyond_its_mean_slope_meV": [39, 0, 36], "charge_+1": {"direction": ["[0 1 0]", null, "[1 1 0]"], "change_in_formation_energy_meV": [19, 0, 41], "the_same_at_the_conduction_band_meV": [0, 0, -18], "mean_distance_from_Fe_to_its_4_nearest_N_Å": [1.971, 1.974, 1.978], "mean_distance_from_Si_to_its_4_nearest_N_Å": [1.777, 1.779, 1.782]}, "charge_0": {"direction": ["[1 0 0]", null, "[1 1 0]"], "change_in_formation_energy_meV": [-28, 0, -4], "mean_distance_from_Fe_to_its_4_nearest_N_Å": [2.049, 2.054, 2.059], "mean_distance_from_Si_to_its_4_nearest_N_Å": [1.774, 1.777, 1.779]}, "(+1/0)_above_the_valence_band_eV": [2.119, 2.166, 2.121]}}, "run_times": ["HSE06 relaxation and search for lower states of the perfect supercell, in the DFT code (300 atoms): 44 s on one H100.", "HSE06 relaxation and search for lower states, in the DFT code, 2 runs (300 atoms): 48 to 104 s each on one H100.", "HSE06 relaxations and searches for lower states under strain of the perfect supercell, in the DFT code, 5 runs (300 atoms): 83 to 145 s each on one H200.", "HSE06 relaxations and searches for lower states under strain, in the DFT code, 2 runs (300 atoms): 322 to 688 s each on one H100.", "DD-r²SCAN relaxation and search for lower states of the perfect supercell, in the DFT code (300 atoms): 58 s on one H200.", "DD-r²SCAN relaxation and search for lower states, in the DFT code, 2 runs (300 atoms): 75 to 135 s each on one H100.", "r²SCAN relaxation and search for lower states of the perfect supercell, in the DFT code (300 atoms): 103 s on 32 vCPUs (AMD EPYC).", "r²SCAN relaxation and search for lower states, in the DFT code, 2 runs (300 atoms): 248 to 572 s each on 32 vCPUs (AMD EPYC 9755)."]}